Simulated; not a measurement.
{"formula": "Fr2LiLuCl6", "space_group": "Fm-3m", "property": "effective masses", "method": {"name": "r²SCAN+rVV10 without spin–orbit coupling or phonons, as the bare bands' conductivity masses, averaged over each edge's carriers at 300 K", "program": "The DFT code and BoltzTraP2 26.3.1", "known_error": "In our tests against HSE06 with spin–orbit coupling, r²SCAN's mean masses were 8% off for the electrons of 12 semiconductors and 13% off for the holes of nine, which were mostly too light."}, "notes": ["The distance to the next band is the least at one k-point, among the states within 0.1 eV of the edge.", "Spin–orbit coupling on its heavy atoms can change the masses markedly.", "Spin–orbit coupling splits a degenerate valence top, and in our tests on nine cubic crystals made the holes' density-of-states mass 1.8 times lighter.", "The remaining notes are on the crystal's structure and ground state.", "Nearly all the compounds of Fr from which the hull is built are copies of like elements' compounds, so a missing competing phase is likelier than usual.", "The gap of a halide in r²SCAN+rVV10 is typically 25 to 35% too narrow, by our tests.", "With spin–orbit coupling a gap in r²SCAN+rVV10 is usually too narrow, so it needn't be nearer the real one than the gap without."], "structure": {"cell": {"a": 10.394}, "sites": [["Fr", "8c", 0.25, 0.25, 0.25], ["Li", "4a", 0, 0, 0], ["Lu", "4b", 0.5, 0.5, 0.5], ["Cl", "24e", 0.2515, 0, 0]], "relaxed_in": "r²SCAN+rVV10", "starting_structure": "a guess, made by putting other elements into another crystal's structure, with its cell estimated from like compounds, by learned potentials and a fit to DFT's volumes"}, "values": {"electron_mass_mₑ": 1.5, "electron_density_of_states_mass_mₑ": 3.4, "effective_density_of_conduction_states_at_300_K_per_cm3": 1.6e+20, "conduction_bottom_at": "Γ", "distance_to_the_next_conduction_band_eV": 0.0, "hole_mass_mₑ": 2.4, "hole_density_of_states_mass_mₑ": 9.2, "effective_density_of_valence_states_at_300_K_per_cm3": 7e+20, "valence_top_at": "Γ", "distance_to_the_next_valence_band_eV": 0.0}, "ground_state": {"method": "r²SCAN+rVV10", "program": "dft", "energy_above_hull_meV_per_atom": 0, "magnetic_order": "none"}, "notes_on_the_results": {"notes": ["Three bands meet at the conduction bottom, to within 5 meV.", "Three bands meet at the valence top, to within 5 meV."]}, "run_times": {"this_property": ["r²SCAN+rVV10 single point with band energies, 3 runs (10 atoms, 3×3×3 k-mesh): from 22 s (bands at 1 k-point) to 26 s (bands at 17 k-points) on 4 vCPUs (Intel Xeon), summing to 73 s.", "r²SCAN+rVV10 single point with band energies, 4 runs (10 atoms, 3×3×3 k-mesh): from 18 s (bands at 194 k-points) to 34 s (bands at 320 k-points) on 16 vCPUs (Intel Xeon), summing to 1.7 min.", "BoltzTraP2, band interpolation and Boltzmann transport (10 atoms, 10 bands, 283 irreducible k-points): 11 s on 4 vCPUs (AMD EPYC).", "Together these used 33 vCPU-minutes."]}}